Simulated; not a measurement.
{"material": "Pnma SrH₂(100) on I4₁/a BaWO₄(112)", "family": "junctions of semiconductors and insulators", "design": {"substrate": "BaWO4", "film": "SrH2", "fit": 1}, "method": "One abrupt interface between two stoichiometric slabs in vacuum, at 0 K, with the film strained to the substrate. Indices are on the axes of each space group's standard setting. Each crystal was relaxed beforehand in r²SCAN+rVV10 in VASP. The learned potential PET-MAD ranked its faces and endings, and with D3 chose the arrangement, and but for magnetic metals and some other magnets set the film's thinning and inner displacements and each slab's far face, which DFT holds as they are. r²SCAN+rVV10 in our DFT code (PAW, 480 eV, dipole correction) relaxed up to 6 Å on each side of the interface, and the same atoms of each slab alone, for up to three pairs of endings. The values are those of the pair with the highest work of separation less the cost of its two cuts, which is the potential's less what the bare slabs gain in DFT. Band edges are those of the unstrained bulk crystals in HSE06, plus any spin–orbit shift from r²SCAN in VASP, lined up by the atoms' potentials in each slab's middle, and followed to the interface along any field there.", "check_against_measurements": {"summary": "The valence offsets were compared with published measurements on 103 pairs, whatever face was measured, and the conduction offsets on 40, many of them derived from measured gaps. They were 0.91 and 0.93 eV off (root mean square). Half of the valence offsets were within 0.38 eV, but 19 missed by over 1 eV, and the worst by 3.9 eV. Sorted afterwards, those with a face that is said to be made neutral by a partly filled plane, or with a warning of a field, did no better than predicting no change, and those with a gap of over 6 eV were about 1.2 eV off. The work and the dipole are unchecked. About a fifth of the library was added after this comparison: most of its magnets, ordered alloys and semimetals, every crystal of over 24 atoms, and those with Pr, Nd or a noble gas.", "properties": {"valence offset": {"bar": "missed, with a mean error in a change of 0.92 eV, against a bar of 0.35 and 1.76 for predicting no change", "least_change_taken_as_resolved": "0.95 eV"}, "conduction offset": {"bar": "missed, with a mean error in a change of 0.70 eV, against a bar of 0.35 and 1.42 for predicting no change", "least_change_taken_as_resolved": "0.95 eV"}}}, "known_limit": "Our DFT code often warns that a k-mesh, which is shifted off Γ, lacks the crystal's symmetry. For 107 bulk crystals with that warning, the HSE06 gaps were within 0.1 eV of VASP's. Its effect on the slabs is untested.", "warnings": ["Nothing tests how far the two crystals would react in time, or whether this interface could be grown. Other faces, endings or oxygen contents can give very different values."], "caution": "Some of these results are doubtful; see the notes after them.", "substrate": {"formula": "BaWO4", "space_group": "I4_1/a", "lattice_lengths_A": [5.609, 5.609, 12.56], "face": "(112)", "cells_in_the_ending": 1, "outer_planes_before_relaxing": "O, O₂ at 1.0 Å, Ba₂W₂O at 1.7 Å, O at 1.9 Å (the cut goes through a plane of O₂, and leaves it partly filled, with O)", "on_the_relaxed_bare_face": "each element's outermost atom lies at a depth of 0.0 Å for O, 1.7 Å for W and 1.7 Å for Ba", "hse06_gap_eV": 6.22, "r2scan_rvv10_gap_without_spin_orbit_coupling_eV": 5.19, "spin_orbit_coupling_included": true, "bare_ionisation_energy_eV": 8.18, "bare_electron_affinity_eV": 1.96}, "film": {"formula": "SrH2", "space_group": "Pnma", "lattice_lengths_A": [6.319, 3.831, 7.287], "face": "(100)", "cells_in_the_ending": 1, "outer_planes_before_relaxing": "H, H at 0.8 Å, Sr₂ at 1.4 Å, H at 2.1 Å", "on_the_relaxed_bare_face": "each element's outermost atom lies at a depth of 0.0 Å for H and 0.9 Å for Sr", "note": "The lattice lengths are the unstrained crystal's, and the bare levels the strained film's.", "hse06_gap_eV": 4.21, "r2scan_rvv10_gap_without_spin_orbit_coupling_eV": 3.66, "spin_orbit_coupling_included": true, "bare_ionisation_energy_eV": 5.75, "bare_electron_affinity_eV": 1.54}, "fit": "2 cells of SrH₂(100) on 1 of BaWO₄(112), with [001] along [11-1], in 58.9 Å² and 144 atoms; the film is strained by +3.5% and +1.9% in the plane and −1.3% along its normal", "values": {"valence_offset_eV": 2.96, "conduction_offset_eV": 0.96, "work_of_separation_J_per_m2": 0.97, "shortest_distance_across_A": 2.0, "interface_dipole_eV": 0.54, "alignment": "staggered (type II), with the lower conduction edge in BaWO₄ and the higher valence edge in SrH₂"}, "standard_errors": {}, "definitions": {"valence_offset_eV": "The film's valence edge less the substrate's.", "conduction_offset_eV": "The film's conduction edge less the substrate's.", "work_of_separation_J_per_m2": "The energy to part the interface into two relaxed slabs, with the film still strained.", "shortest_distance_across_A": "The shortest distance between an atom of the substrate and one of the film.", "interface_dipole_eV": "How far joining raises the film's levels against the substrate's, from where a common vacuum level puts them."}, "search": ["the learned potential PET-MAD, with D3's dispersion, relaxed 32 placings, and has a work of separation of 1.09 J/m² for this one", "BaWO₄ ends, before relaxing and in one cell of its face, in O, O₂ at 1.0 Å, Ba₂W₂O at 1.7 Å, O at 1.9 Å (the cut goes through a plane of O₂, and leaves it partly filled, with O)", "SrH₂ ends, before relaxing and in one cell of its face, in H, H at 0.8 Å, Sr₂ at 1.4 Å, H at 2.1 Å"], "other_endings": [], "bonding": "shortest distance across 2.00 Å (H–W, the film's atom first); contacts within 1.17 times their covalent radii and 0.7 Å of both atoms' shortest: H–W 1.7 per nm² at 2.00 Å, H–Ba 3.4 per nm² at 2.51–2.54 Å, Sr–O 8.5 per nm² at 2.52–2.95 Å", "structure": {"cell_A": [[7.428, 0.0, 0.0], [0.0, 7.932, 0.0], [0.0, 0.0, 51.84]], "symbols": "O O O O Ba Ba W W O O O O O O O O Ba Ba W W O O O O O O O O Ba Ba W W O O O O O O O O Ba Ba W W O O O O O O O O Ba Ba W W O O O O O O O O Ba Ba W W O O O O H H Sr Sr H H H H Sr Sr H H H H Sr Sr H H H H Sr Sr H H H H Sr Sr H H H H Sr Sr H H H H Sr Sr H H H H Sr Sr H H H H Sr Sr H H H H Sr Sr H H H H Sr Sr H H H H Sr Sr H H", "substrate_atoms": 72, "positions_from_the_learned_potential_A": [[0.77, 6.3, 6.65], [4.79, 6.53, 7.45], [2.68, 0.56, 7.67], [5.35, 1.48, 7.99], [0.52, 1.81, 8.39], [4.35, 4.05, 8.32], [0.54, 5.86, 8.3], [4.26, 0.07, 8.28], [6.94, 4.37, 8.36], [2.14, 5.38, 8.97], [7.34, 7.3, 9.19], [2.76, 2.47, 9.93], [4.19, 7.62, 10.03], [7.0, 2.5, 10.79], [4.81, 4.38, 10.96], [0.03, 5.34, 11.47], [2.67, 5.97, 11.63], [6.38, 7.89, 11.66], [2.68, 2.0, 11.65], [6.39, 3.93, 11.67], [1.62, 0.58, 11.8], [4.28, 1.57, 12.34], [2.04, 3.41, 12.55], [4.87, 6.36, 13.28], [6.3, 3.56, 13.4], [1.7, 6.51, 14.14], [6.9, 0.41, 14.35], [2.14, 1.42, 14.83], [4.79, 1.98, 15.02], [1.07, 3.97, 15.02], [4.79, 5.95, 15.02], [1.07, 0.0, 15.02], [3.72, 4.53, 15.21], [6.39, 5.54, 15.69], [4.16, 7.37, 15.9], [6.99, 2.39, 16.64], [0.99, 7.52, 16.76], [3.82, 2.54, 17.49], [1.59, 4.38, 17.7], [4.26, 5.39, 18.19], [6.91, 5.95, 18.37], [3.19, 0.0, 18.37], [6.91, 1.98, 18.37], [3.19, 3.97, 18.37], [5.84, 0.56, 18.56], [1.08, 1.57, 19.04], [6.28, 3.41, 19.25], [1.68, 6.36, 19.99], [3.11, 3.56, 20.11], [5.94, 6.51, 20.85], [3.74, 0.48, 21.09], [6.41, 1.4, 21.71], [1.64, 2.05, 21.75], [5.3, 3.92, 21.74], [1.59, 5.94, 21.7], [5.32, 7.92, 21.74], [0.49, 4.56, 21.94], [3.18, 5.44, 22.35], [1.11, 7.4, 22.62], [3.64, 2.26, 23.71], [5.21, 7.44, 23.46], [0.56, 2.75, 24.41], [5.74, 4.57, 24.49], [0.9, 5.62, 24.98], [3.51, 6.0, 24.93], [7.36, 0.24, 24.87], [3.63, 2.03, 25.48], [7.31, 4.18, 25.23], [2.59, 0.55, 25.71], [5.37, 1.75, 25.85], [2.94, 3.62, 26.01], [7.12, 4.0, 27.01], [6.76, 7.88, 45.19], [2.31, 7.89, 44.87], [0.72, 5.9, 44.31], [4.61, 7.88, 43.97], [5.8, 5.89, 43.41], [2.95, 5.9, 42.73], [0.26, 7.88, 42.37], [4.8, 7.88, 41.57], [6.17, 5.9, 41.01], [2.41, 7.88, 40.96], [1.1, 5.9, 40.32], [4.03, 5.89, 39.57], [6.67, 7.89, 39.27], [2.17, 7.88, 38.49], [0.83, 5.9, 37.91], [4.54, 7.88, 37.8], [5.88, 5.9, 37.22], [2.96, 5.91, 36.45], [0.32, 7.87, 36.14], [4.82, 7.88, 35.37], [6.16, 5.9, 34.79], [2.45, 7.89, 34.69], [1.11, 5.9, 34.11], [4.03, 5.89, 33.33], [6.67, 7.89, 33.03], [2.2, 7.9, 32.28], [0.85, 5.91, 31.7], [4.56, 7.91, 31.53], [5.84, 5.89, 31.05], [2.98, 5.9, 30.22], [0.39, 7.6, 30.02], [4.81, 7.91, 29.12], [6.06, 5.89, 28.65], [2.38, 0.02, 28.44], [7.31, 7.64, 27.39], [3.62, 5.99, 27.52], [6.76, 3.92, 45.19], [2.31, 3.92, 44.87], [0.72, 1.93, 44.31], [4.61, 3.91, 43.97], [5.8, 1.93, 43.41], [2.95, 1.93, 42.73], [0.26, 3.92, 42.37], [4.8, 3.91, 41.57], [6.17, 1.93, 41.01], [2.41, 3.92, 40.96], [1.1, 1.93, 40.32], [4.03, 1.92, 39.57], [6.67, 3.93, 39.27], [2.17, 3.92, 38.49], [0.83, 1.93, 37.91], [4.54, 3.91, 37.8], [5.88, 1.93, 37.22], [2.96, 1.95, 36.45], [0.32, 3.91, 36.14], [4.82, 3.92, 35.37], [6.16, 1.94, 34.79], [2.45, 3.92, 34.69], [1.11, 1.93, 34.11], [4.03, 1.92, 33.33], [6.67, 3.93, 33.03], [2.18, 3.89, 32.26], [0.89, 1.91, 31.5], [4.55, 3.89, 31.55], [5.95, 1.95, 30.88], [3.13, 1.93, 30.35], [0.38, 4.38, 29.83], [4.8, 3.88, 29.12], [6.07, 1.93, 28.34], [2.43, 3.87, 28.44], [1.0, 1.97, 28.82], [3.6, 1.9, 27.57]], "relaxed_positions_A": [[0.77, 6.3, 6.65], [4.79, 6.53, 7.45], [2.68, 0.56, 7.67], [5.35, 1.48, 7.99], [0.52, 1.81, 8.39], [4.35, 4.05, 8.32], [0.54, 5.86, 8.3], [4.26, 0.07, 8.28], [6.94, 4.37, 8.36], [2.14, 5.38, 8.97], [7.34, 7.3, 9.19], [2.76, 2.47, 9.93], [4.19, 7.62, 10.03], [7.0, 2.5, 10.79], [4.81, 4.38, 10.96], [0.03, 5.34, 11.47], [2.67, 5.97, 11.63], [6.38, 7.89, 11.66], [2.68, 2.0, 11.65], [6.39, 3.93, 11.67], [1.62, 0.58, 11.8], [4.28, 1.57, 12.34], [2.04, 3.41, 12.55], [4.87, 6.36, 13.28], [6.3, 3.56, 13.4], [1.7, 6.51, 14.14], [6.9, 0.41, 14.35], [2.14, 1.42, 14.83], [4.79, 1.98, 15.02], [1.07, 3.97, 15.02], [4.79, 5.95, 15.02], [1.07, 0.0, 15.02], [3.72, 4.53, 15.21], [6.39, 5.54, 15.69], [4.16, 7.37, 15.9], [6.99, 2.39, 16.64], [0.99, 7.52, 16.76], [3.82, 2.54, 17.49], [1.59, 4.38, 17.7], [4.26, 5.39, 18.19], [6.91, 5.95, 18.37], [3.19, 0.0, 18.37], [6.91, 1.98, 18.37], [3.19, 3.97, 18.37], [5.84, 0.56, 18.56], [1.08, 1.57, 19.04], [6.28, 3.41, 19.25], [1.68, 6.36, 19.99], [3.11, 3.56, 20.11], [5.94, 6.51, 20.85], [3.73, 0.47, 21.07], [6.42, 1.41, 21.63], [1.65, 2.06, 21.83], [5.29, 3.9, 21.81], [1.58, 5.95, 21.71], [5.32, 7.93, 21.73], [0.48, 4.56, 21.91], [3.17, 5.47, 22.34], [1.06, 7.42, 22.59], [3.69, 2.34, 23.66], [5.21, 7.48, 23.45], [0.53, 2.72, 24.33], [5.77, 4.62, 24.46], [0.96, 5.6, 24.85], [3.54, 6.0, 24.97], [7.38, 0.23, 24.92], [3.65, 2.05, 25.46], [7.35, 4.18, 25.16], [2.62, 0.56, 25.6], [5.4, 1.78, 25.82], [2.91, 3.62, 25.97], [7.17, 4.02, 26.93], [6.77, 7.87, 45.16], [2.32, 7.87, 44.84], [0.74, 5.89, 44.28], [4.62, 7.87, 43.94], [5.81, 5.88, 43.38], [2.96, 5.89, 42.7], [0.27, 7.87, 42.34], [4.82, 7.87, 41.54], [6.18, 5.89, 40.98], [2.42, 7.87, 40.93], [1.11, 5.89, 40.29], [4.04, 5.88, 39.54], [6.68, 7.88, 39.23], [2.18, 7.87, 38.46], [0.84, 5.88, 37.88], [4.55, 7.87, 37.77], [5.89, 5.89, 37.19], [2.97, 5.9, 36.42], [0.33, 7.86, 36.11], [4.83, 7.87, 35.34], [6.17, 5.89, 34.76], [2.46, 7.88, 34.66], [1.12, 5.89, 34.08], [4.04, 5.88, 33.3], [6.68, 7.88, 33.0], [2.21, 7.89, 32.2], [0.85, 5.89, 31.68], [4.58, 7.9, 31.55], [5.86, 5.88, 31.05], [2.99, 5.89, 30.17], [0.35, 7.62, 29.97], [4.82, 7.9, 29.1], [6.05, 5.86, 28.67], [2.4, 0.01, 28.49], [7.37, 7.44, 27.33], [3.66, 6.0, 27.5], [6.77, 3.9, 45.16], [2.32, 3.91, 44.84], [0.74, 1.92, 44.28], [4.62, 3.9, 43.94], [5.81, 1.92, 43.38], [2.96, 1.92, 42.7], [0.27, 3.91, 42.34], [4.82, 3.9, 41.54], [6.18, 1.92, 40.98], [2.42, 3.9, 40.93], [1.11, 1.92, 40.29], [4.04, 1.91, 39.54], [6.68, 3.91, 39.23], [2.18, 3.91, 38.46], [0.84, 1.92, 37.88], [4.55, 3.9, 37.77], [5.89, 1.92, 37.19], [2.97, 1.94, 36.42], [0.33, 3.89, 36.11], [4.83, 3.91, 35.34], [6.17, 1.93, 34.76], [2.46, 3.91, 34.66], [1.12, 1.92, 34.08], [4.04, 1.91, 33.3], [6.68, 3.91, 33.0], [2.19, 3.88, 32.19], [0.86, 1.9, 31.55], [4.56, 3.88, 31.56], [5.95, 1.95, 30.88], [3.09, 1.92, 30.23], [0.37, 4.3, 29.82], [4.8, 3.85, 29.08], [6.07, 1.92, 28.37], [2.44, 3.84, 28.43], [1.01, 1.93, 28.57], [3.61, 1.87, 27.45]], "largest_force_eV_per_A": 0.023}, "notes_on_the_results": {"warnings": ["BaWO₄'s bare levels, and so the dipole, are those of its partly filled plane, and may be far from a real surface's. So may the line-up, where the crystals hardly bond.", "The joined cell has rearranged, moving an atom of H in SrH₂ by 2.0 Å, and another search could end elsewhere."]}, "run_times": ["structure search with the learned potential PET-MAD and D3 (144 atoms): 575 s on 16 vCPUs (AMD EPYC).", "r²SCAN+rVV10 potentials and edges of a bulk crystal in our DFT code, 2 runs (12 atoms): 6 s each on 16 vCPUs (AMD EPYC, Intel Xeon).", "HSE06 band edges of a bulk crystal in our DFT code, 2 runs (12 atoms): 5 to 25 s each on 16 vCPUs (AMD EPYC, Intel Xeon).", "r²SCAN+rVV10 relaxation of a slab in our DFT code, 3 runs (72 to 144 atoms): 33 to 434 s each on 16 vCPUs (AMD EPYC, Intel Xeon).", "r²SCAN+rVV10 single point of a slab in our DFT code, 3 runs (72 to 144 atoms): 57 to 279 s each on 16 vCPUs (AMD EPYC, Intel Xeon)."]}